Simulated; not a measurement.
{"series": "Single impacts of Ar on α-cristobalite SiO₂(101) with 2.4 OSiMe₃ and 2.4 OH per nm², along the normal, aimed at point 1 of an evenly scattered sequence", "what_changes": "the impact's energy", "about": "These values are gathered from the members' own records, and the series may have further members that aren't given here. A pair of members is compared in the methods that have both. The methods disagree on it if two put it in opposite orders, each by more than any stated margin, and it's otherwise too close to tell if one is within that margin. Signs are counted likewise. A percentage is null where the mean size is within the margin. Agreement between methods doesn't show that they're right.", "quantities": [{"quantity": "the share of its energy that the projectile takes away, in %", "methods_and_checks": ["Each value is from one trajectory of a neutral atom into a slab at rest, by Born–Oppenheimer dynamics in VASP in the functional that is named. It hasn't been checked against measurements. The periodic cells are small, which can change what leaves and the damage. Such cells were tested against much larger ones with Ar, on a learned potential. Where either cell lost an atom off its top, both lost as many in about 70%. The counts of broken bonds differed by 28% of their mean. Bonds are judged by distance."], "members": [{"member": "25 eV", "note": "In r²SCAN: The Ar is reflected, and keeps 1.12 eV (4.5% of its energy). Nothing else leaves within 445 fs. Once relaxed, atoms of the slab that have moved by over 1 Å: 2 Si, 9 C and 29 H (the deepest began 1.2 Å beneath the host's top), of which 9 took a like atom's place (8 with no change of bonds, as when a group turns). The furthest move is 5.49 Å. Bonds between its remaining atoms that are broken: none. New ones: none. Its own record lists a doubt.", "r²SCAN": 4.5}, {"member": "50 eV", "note": "In r²SCAN: The Ar hasn't left by the end, when it's 4.5 Å beneath the host's top, with 0.1 eV of kinetic energy. Nothing leaves within 435 fs. The impact reaches the slab's back, so the slab wasn't relaxed. Its own record lists a doubt.", "r²SCAN": 0.0}]}, {"quantity": "the projectile's greatest depth beneath the host's highest atom, in Å", "methods_and_checks": ["Each value is from one trajectory of a neutral atom into a slab at rest, by Born–Oppenheimer dynamics in VASP in the functional that is named. It hasn't been checked against measurements."], "members": [{"member": "25 eV", "note": "Its own record lists a doubt.", "r²SCAN": 2.99}, {"member": "50 eV", "note": "Its own record lists a doubt.", "r²SCAN": 5.52}]}, {"quantity": "the greatest kinetic energy of any of the slab's atoms, in eV", "methods_and_checks": ["Each value is from one trajectory of a neutral atom into a slab at rest, by Born–Oppenheimer dynamics in VASP in the functional that is named. It hasn't been checked against measurements."], "members": [{"member": "25 eV", "note": "Its own record lists a doubt.", "r²SCAN": 5.06}, {"member": "50 eV", "note": "Its own record lists a doubt.", "r²SCAN": 14.44}]}, {"quantity": "the potential energy at the step with the greatest force on the projectile, in eV", "methods_and_checks": ["Single points in VASP on structures from one r²SCAN trajectory for each member, counted from the slab at rest and the projectile far away. All the methods share those structures, and what an impact leaves is partly chance, so their agreement doesn't make a jump between members a trend. No such energy has been checked against a measurement."], "members": [{"member": "25 eV", "note": "Its own record lists a doubt.", "r²SCAN": 13.89, "r²SCAN+rVV10": 13.65, "PBEsol": 13.03, "RPBE": 14.63, "HSE06": 13.93}, {"member": "50 eV", "note": "Its own record lists a doubt.", "r²SCAN": 24.61, "r²SCAN+rVV10": 24.38, "PBEsol": 23.47, "RPBE": 25.42}], "agreement": {"margin": 0.2, "all methods": {"on_each_member's_sign": {"agree": 2, "disagree": 0}, "on_each_pair's_order": {"agree": 1, "disagree": 0}}, "r²SCAN+rVV10 against r²SCAN": {"on_each_member's_sign": {"agree": 2, "disagree": 0}, "on_each_pair's_order": {"agree": 1, "disagree": 0}, "mean_difference": -0.235, "mean_absolute_difference_as_percent_of_the_mean_size": 1.2, "mean_absolute_difference_in_changes_between_members_as_percent_of_their_mean_size": 0.1}, "PBEsol against r²SCAN": {"on_each_member's_sign": {"agree": 2, "disagree": 0}, "on_each_pair's_order": {"agree": 1, "disagree": 0}, "mean_difference": -1.0, "mean_absolute_difference_as_percent_of_the_mean_size": 5.2, "mean_absolute_difference_in_changes_between_members_as_percent_of_their_mean_size": 2.6}, "RPBE against r²SCAN": {"on_each_member's_sign": {"agree": 2, "disagree": 0}, "on_each_pair's_order": {"agree": 1, "disagree": 0}, "mean_difference": 0.775, "mean_absolute_difference_as_percent_of_the_mean_size": 4.0, "mean_absolute_difference_in_changes_between_members_as_percent_of_their_mean_size": 0.7}}}]}